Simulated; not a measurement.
{"property": "energy of slip along a plane", "host": "Mo", "host_structure": "bcc", "slip": "slip by [0 0 1] on (1 0 0)", "series": ["The slip by [0 0 1] on (1 0 0) in bcc crystals", "Slip in bcc Mo"], "definition": "It's the generalised stacking-fault energy: the excess over the perfect crystal, for each unit of area, as the crystal above a plane slips on that below. Its highest value is the unstable fault energy, and isn't a dislocation's Peierls barrier. On the straight path the atoms and the cell relax only along the normal. Its second half mirrors its first. No atom relaxes along the vector, and the plane keeps its smallest cell, so a lower route may exist.", "method": "r²SCAN, with plane waves and PAW, in a leaning periodic cell of 14 atoms with no vacuum, and one slip plane in its 22 Å. The learned potential PET-MAD mapped 121 shifts, up to 1.1 Å to either side of the straight path. It found no route over 4% lower, and r²SCAN's top fell by under 2% when it was shaken and freed sideways. The plane waves faded out smoothly about a cutoff of 450 eV, with Gaussian smearing of 0.2 eV, and energies are taken to zero width. It was relaxed on 15×15×2 (generalised) k-points, and its energy is on 27×27×4 (generalised). The DFT code's search for lower electronic states ran on each final structure, and included magnetic ones. PBEsol, RPBE and LDA repeated the highest points as single points on r²SCAN's structures, at 300, 300 and 300 eV. The structures were scaled by 0.993 for PBEsol, 1.008 for RPBE and 0.988 for LDA, which brings the pure host to that functional's own volume. There is no spin–orbit coupling, and no vibration or temperature. Neighbours are listed out to 3.33 Å, or to 1.22 times the nearest one's distance if that is more.", "known_errors": "The energy of slip hasn't been checked against measurements. Cells half as long again moved six curves' tops by 0.3% on average. A search on a wider grid, with about four times the points, found no lower unbroken path for any of 20 curves drawn at random.", "geometry_r2SCAN": {"vector_in_the_printed_cells_ang": [-3.151, 0.0, 0.0], "its_length_ang": 3.151, "gap_between_the_atomic_planes_ang": 1.575}, "straight_path": {"highest_energy_mJ_per_m2": {"r2SCAN": 2989, "PBEsol": 2961, "RPBE": 2696, "LDA": 2956}, "agreement": "The methods agree on the sign. They span 293, or 10% of their mean size.", "its_share_of_the_vector": 0.5, "steepest_slope_r2SCAN_GPa": 30.57, "curve_r2SCAN": {"share_of_the_vector": [0.083, 0.167, 0.25, 0.333, 0.417, 0.5], "energy_mJ_per_m2": [211, 788, 1566, 2307, 2812, 2989], "restoring_stress_GPa": [15.68, 27.12, 30.34, 24.41, 13.14, 0.0], "expansion_along_the_normal_ang": [0.02, 0.06, 0.14, 0.23, 0.3, 0.33], "shortest_distance_across_the_plane_ang": ["Mo–Mo 2.60", "Mo–Mo 2.53", "Mo–Mo 2.52", "Mo–Mo 2.54", "Mo–Mo 2.56", "Mo–Mo 2.57"]}, "at_the_highest_point_r2SCAN": {"on_the_coarser_mesh_mJ_per_m2": 2980, "nearest_inequivalent_atoms": [{"element": "Mo", "height_ang": -4.12, "neighbours_ang": "4 Mo at 2.714, 4 Mo at 2.745, 1 Mo at 3.105, 1 Mo at 3.141, 4 Mo at 3.151", "bader_charge_e": 0.02}, {"element": "Mo", "height_ang": -2.52, "neighbours_ang": "4 Mo at 2.686, 4 Mo at 2.745, 5 Mo at 3.151", "bader_charge_e": 0.0}, {"element": "Mo", "height_ang": -1.02, "neighbours_ang": "2 Mo at 2.571, 4 Mo at 2.686, 1 Mo at 3.105, 4 Mo at 3.151", "bader_charge_e": -0.03}], "cell_ang": [[3.151, 0.0, 0.0], [0.0, 3.151, 0.0], [-1.575, 0.0, 22.388]], "atoms_ang": ["Mo 1.575 1.575 0.804", "Mo 0.000 0.000 2.394", "Mo 1.575 1.575 3.956", "Mo 0.000 0.000 5.547", "Mo 1.575 1.575 7.097", "Mo 0.000 0.000 8.701", "Mo 1.575 1.575 10.201", "Mo 1.575 0.000 12.234", "Mo 0.000 1.575 13.734", "Mo 1.575 0.000 15.338", "Mo 0.000 1.575 16.887", "Mo 1.575 0.000 18.479", "Mo 0.000 1.575 20.041", "Mo 1.575 0.000 21.631"]}}, "perfect_crystal_r2SCAN": {"space_group": "Im-3m (229)", "unstrained_cell_to_which_the_indices_refer": {"a_ang": 3.151, "b_ang": 3.151, "c_ang": 3.151, "alpha": 90.0, "beta": 90.0, "gamma": 90.0}, "bulk_modulus_at_fixed_shape_and_sites_GPa": 272, "atoms": [{"element": "Mo", "neighbours_ang": "8 Mo at 2.729, 6 Mo at 3.151", "bader_charge_e": 0.0}]}, "run_times": ["r²SCAN relaxation of the perfect crystal, in the DFT code (1 atoms): 13 s on 8 vCPUs (AMD EPYC).", "a search of paths of slip on the learned potential PET-MAD (8 atoms): 31 s on 16 vCPUs (AMD EPYC).", "r²SCAN single points of the perfect crystal, in the DFT code, in which at least one calculation stopped for want of memory (14 atoms): 240 s on 8 vCPUs (AMD EPYC).", "r²SCAN relaxations and single points along a slip, in the DFT code, 2 runs (14 atoms): 343 to 1,153 s each on 16 vCPUs (AMD EPYC).", "PBEsol search for the perfect crystal's volume, in the DFT code (1 atoms): 5 s on 8 vCPUs (AMD EPYC).", "PBEsol single points on r²SCAN's structures, in the DFT code (14 atoms): 54 s on 16 vCPUs (AMD EPYC).", "RPBE search for the perfect crystal's volume, in the DFT code (1 atoms): 6 s on 8 vCPUs (AMD EPYC).", "RPBE single points on r²SCAN's structures, in the DFT code (14 atoms): 49 s on 16 vCPUs (AMD EPYC).", "LDA search for the perfect crystal's volume, in the DFT code (1 atoms): 5 s on 8 vCPUs (AMD EPYC).", "LDA single points on r²SCAN's structures, in the DFT code (14 atoms): 55 s on 16 vCPUs (AMD EPYC)."]}